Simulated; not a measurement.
{"reaction": "SiCl2(CH2CH3)2 + Zn(C2H5)2 → SiCl(CH2CH3)3 + Zn(C2H5)Cl", "what": "Exchange of ligands in the gas: Cl on Si changes places with C2H5 on the Zn of Zn(C2H5)2.", "about": "One reaction of two uncharged molecules in the gas. The first is a precursor for atomic layer or chemical vapour deposition, a fragment of one or the product of its earlier exchanges, and the other a co-reactant, etchant, by-product or radical that it may meet. Such reactions run where doses overlap, and are only analogues of those on a surface. The reaction was listed by rule, so the same pair may react faster in another way, and its molecules may never have been made. Each is taken as a monomer, though some, such as BH3 and many of Al's, dimerise. Formulas show which atoms are joined, and no multiple bonds.", "method": {"program": "PySCF 2.15.1, in Gaussian basis sets with density fitting. Elements beyond Kr have scalar-relativistic core potentials, and lighter ones no relativity.", "search": "The learned potential OrbMol-v2 searched each molecule's shapes, conformers and spins. It sought the path from random guesses with the bonds half made, and by drawing the free molecules together, and followed each saddle down on both sides. Isomers of one complex are taken to interconvert freely.", "structures": "The lowest few forms of each molecule and the lowest path's saddles were relaxed in ωB97X-D3(BJ), in def2-TZVP with def2-SVP on C and H. So were that path's intermediates, and the reactants' complex and the deepest one where the potential binds them by over 34 kJ/mol, in one whole spin. That functional also gave the harmonic vibrations (by finite differences), the dipoles, the Mayer bond orders and the Hirshfeld charges, whose free atoms are spherical, spin-restricted Hartree–Fock ones.", "energies": "Single points on those structures in def2-TZVPD, with no counterpoise correction. ωB97M-V is the main method, and each molecule has the spin that is lowest in it. Open shells are unrestricted, and so is a singlet saddle, pair's complex or molecule with a partly filled d shell, where ωB97X-D3(BJ) finds that lower. Those states were tested for stability only in that functional, from which the others start. The d⁰ molecules of Cr, Ru and Os were tested too, unless a doubt says otherwise, but are taken as open shells only where all four functionals prefer that by 8 kJ/mol or more, since exact exchange favours it. Other singlet molecules are restricted and untested. r²SCAN has no exact exchange, and usually puts barriers too low. Spin–orbit coupling is left out, but for the levels of free O, OH and halogen atoms, which are from separate first-order PBE0 runs in our DFT code.", "CCSD(T)": "On restricted Hartree–Fock orbitals with a frozen core, in def2-TZVPP, plus MP2's change on going to def2-QZVPP. It isn't extrapolated to a complete basis. Transition metals' outer s and p shells, and the d shells of Ga to Br and In to I, are correlated in these valence bases with no counterpoise correction, which overbinds their saddles and complexes (by up to 26 kJ/mol, or 39%, in a few tests in MP2).", "thermal_terms": "Ideal gases at 1 bar, of rigid rotors with unscaled harmonic vibrations, each in one conformer. The entropy of modes under about 100 cm⁻¹ is damped by Grimme's formula. All the methods share these terms.", "rates": "Transition-state theory from the free reactants over each saddle, with Eckart's tunnelling. That is in series with their meeting, as hard spheres 5 Å across, and with the products' parting, by detailed balance with such a meeting (or for a single product, with its falling apart at kT/h). They're forward rates, in the limit of high pressure, with any complex in a steady state. An error of 10 kJ/mol changes one eightfold at 300 °C. The shared entropies' error can be tenfold too, and isn't in the spread."}, "known_errors": ["Against measurements on small molecules, ωB97M-V missed three of our five marks. Its reaction enthalpies are off by 7 kJ/mol on average (8%) in 27 cases with no transition metal, which passed, and by 20 (24%) in 14 with one, which missed. Its 16 rates of abstraction are off threefold on average, which passed. Its 12 other rates are off twentyfold, and their changes between like cases by 106%, which missed. The worst are its only two of transition metals: Ti(NMe2)4 with NH3 is ten million times too slow, for no known reason, and Fe(CO)4 with H2, which changes spin, 20,000 times too fast. Its 20 activation energies are off by 7 kJ/mol (42%), which missed. In that order CCSD(T), which lacks that Ti case, is off by 6%, 16%, elevenfold, eightfold and 21%. Four more cases have no calculated rate. Nearly all the rates are of silanes and germanes, and none is of Mo, W, Ru, Rh or Ir, nor of an exchange between centres, a silylation, an addition to an oxo or a transfer of O.", "In 47 random cases with a rate, most of them small, a separate search from other random starts gave one over ten times higher in 1 (2%), by 300,000 times, and over ten times lower in 2.", "DFT refines only the potential's lowest saddle for a stage, unless that fails. "], "molecules": {"SiCl2(CH2CH3)2": {"spin": "singlet", "reacting_bonds": ["Si–Cl 2.06 Å, order 1.15"], "charges_e": ["Si +0.37"], "dipole_D": 2.41, "symmetry_number": 2}, "Zn(C2H5)2": {"spin": "singlet", "reacting_bonds": ["Zn–C 1.96 Å, order 0.97"], "charges_e": ["Zn +0.48"], "dipole_D": 0.13, "symmetry_number": 2}, "SiCl(CH2CH3)3": {"spin": "singlet", "reacting_bonds": ["Si–C 1.87 Å, order 1.10"], "charges_e": ["Si +0.37"], "dipole_D": 2.26, "symmetry_number": 1}, "Zn(C2H5)Cl": {"spin": "singlet", "reacting_bonds": ["Zn–Cl 2.11 Å, order 1.02"], "charges_e": ["Zn +0.50"], "dipole_D": 2.61, "symmetry_number": 1}}, "reaction_enthalpy_at_298_K_kJ_mol": {"ωB97M-V": -68.0, "PW6B95-D3(BJ)": -68.0, "PBE0-D3(BJ)": -68.3, "r²SCAN-D4": -66.0, "CCSD(T)": -65.2, "range": "3.1 kJ/mol, 5% of their mean size", "signs": "agree"}, "of_which_zero_point_kJ_mol": 3.2, "reaction_entropy_at_298_K_J_mol_K": -6.2, "ωB97M-V_reaction_free_energy_at_1_bar_kJ_mol": {"100 °C": -65.8, "200 °C": -65.3, "300 °C": -64.8, "400 °C": -64.3}, "paths": [{"whole_spin": "singlet", "tries": 224, "path": "The lowest found. A lower one may exist.", "stages": [{"saddle_between": "the reactants' complex and the products' complex, by descents on the potential, whose saddle is like this one", "imaginary_mode_cm-1": "175i", "enthalpy_over_the_free_reactants_at_298_K_kJ_mol": {"ωB97M-V": 110.4, "PW6B95-D3(BJ)": 101.9, "PBE0-D3(BJ)": 106.9, "r²SCAN-D4": 105.3, "range": "8.5 kJ/mol, 8% of their mean size", "signs": "agree"}, "of_which_zero_point_kJ_mol": 4.6, "entropy_at_298_K_J_mol_K": -197.1, "parting": ["Si–Cl 2.24 Å, order 0.83", "Zn–C 2.01 Å, order 0.78"], "forming": ["Si–C 2.66 Å, order 0.27", "Zn–Cl 2.63 Å, order 0.25"], "charge_on_the_first_reactants_atoms_e": -0.06, "structure_Å": "C 0.00 0.00 0.00; H -0.59 0.40 -0.84; H -0.02 0.75 0.80; H -0.51 -0.90 0.36; C 1.44 -0.32 -0.43; H 1.93 0.59 -0.81; H 1.43 -1.06 -1.25; Si 2.53 -1.02 0.91; Cl 1.81 -3.02 0.93; Cl 2.95 0.95 1.88; C 4.31 -1.43 0.50; H 4.80 -1.84 1.40; H 4.23 -2.28 -0.20; C 5.15 -0.30 -0.11; H 6.13 -0.69 -0.45; H 4.66 0.15 -0.98; H 5.34 0.50 0.61; Zn 3.32 -1.05 3.56; C 1.34 -1.16 3.28; H 0.76 -0.91 2.37; H 1.19 -0.23 3.88; C 0.73 -2.38 3.98; H 0.93 -3.30 3.41; H 1.15 -2.51 4.99; H -0.36 -2.28 4.09; C 5.09 -1.15 4.38; H 5.44 -2.19 4.33; H 4.97 -0.93 5.46; C 6.13 -0.21 3.76; H 6.32 -0.44 2.70; H 7.10 -0.26 4.28; H 5.80 0.85 3.79"}], "lowest_complexes_found": [{"what": "the products' complex", "enthalpy_over_the_free_reactants_at_298_K_kJ_mol": {"ωB97M-V": -97.7, "PW6B95-D3(BJ)": -97.5, "PBE0-D3(BJ)": -99.0, "r²SCAN-D4": -95.1, "range": "3.9 kJ/mol, 4% of their mean size", "signs": "agree"}, "entropy_at_298_K_J_mol_K": -166.8, "parting": ["Si–Cl 3.94 Å, order 0.00", "Zn–C 3.80 Å, order 0.00"], "forming": ["Si–C 1.86 Å, order 1.12", "Zn–Cl 2.14 Å, order 0.92"], "other_bonds_between_the_two": ["Cl–Zn 2.70 Å, order 0.20"], "charge_on_the_first_reactants_atoms_e": -0.16}]}], "rates": {"°C": [100, 200, 300, 400], "log10_rate_constant_cm3_per_molecule_and_s": {"ωB97M-V": [-32.2, -28.8, -26.6, -25.0], "PW6B95-D3(BJ)": [-31.0, -27.9, -25.8, -24.3], "PBE0-D3(BJ)": [-31.7, -28.4, -26.3, -24.7], "r²SCAN-D4": [-31.5, -28.3, -26.1, -24.6], "range": [1.2, 0.9, 0.8, 0.7]}, "ωB97M-V_log10_chance_per_collision": [-22.6, -19.3, -17.1, -15.5], "ωB97M-V_limited_at_300_°C_by": "a saddle", "ωB97M-V_tunnelling_factor_at_the_highest_saddle": [1.0, 1.0, 1.0, 1.0]}, "run_times": ["search over shapes, conformers and spins, with the learned potential OrbMol-v2, 4 runs (9 to 23 atoms): 19 to 58 s each on 4 vCPUs (AMD EPYC, Intel Xeon).", "ωB97X-D3(BJ) relaxations and vibrations, and single points in four functionals, in PySCF, 3 runs (15 to 23 atoms): 303 to 1,451 s each on 8 vCPUs (AMD EPYC, Intel Xeon).", "ωB97X-D3(BJ) relaxations and vibrations, and single points in four functionals, in PySCF (9 atoms): 205 s on 4 vCPUs (AMD EPYC).", "search for a reaction's path, with the learned potential OrbMol-v2, 2 runs (32 atoms): 973 to 1,770 s each on 16 vCPUs (AMD EPYC, Intel Xeon).", "ωB97X-D3(BJ) saddle search and vibrations, and single points in four functionals, in PySCF (32 atoms): 4,798 s on 16 vCPUs (AMD EPYC).", "ωB97X-D3(BJ) relaxation of a complex, its vibrations, and single points in four functionals, in PySCF (32 atoms): 7,212 s on 16 vCPUs (AMD EPYC).", "CCSD(T) in a triple-zeta basis, and MP2 in that and a quadruple-zeta one, in PySCF, 2 runs (15 to 17 atoms): 1,568 to 2,307 s each on 16 vCPUs (AMD EPYC).", "CCSD(T) in a triple-zeta basis, and MP2 in that and a quadruple-zeta one, in PySCF (23 atoms): 5,629 s on 32 vCPUs (AMD EPYC).", "CCSD(T) in a triple-zeta basis, and MP2 in that and a quadruple-zeta one, in PySCF (9 atoms): 350 s on 8 vCPUs (AMD EPYC)."]}